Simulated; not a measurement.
{"formula": "Rb2TeF8", "space_group": "Imm2", "property": "orbital make-up of the electronic states", "method": {"name": "r²SCAN, with Löwdin's projections of the states", "program": "our DFT code", "known_error": "In our tests on 61 crystals, our DFT code and VASP agreed within 0.05 eV on a centre and 1 point on a share nine times in ten, but another choice of orbitals often changes a share by 10 to 60% of itself, and typically moves a centre by 0.1 eV, or by 0.3 for an early metal's d and 0.7 for a metal's p."}, "notes": ["Our DFT code projects the states on free atoms' orbitals, made orthogonal by Löwdin's method, and our own script averages over energy, so counts and shares are approximate.", "A shell's centre is the mean energy of the middle 80% of its filled states, over all its element's atoms, and its marks are the means around their 10% and 90% points. Its count includes its share of the bonds, so a formally empty shell has one too.", "What a shell has below the lowest energy that is counted, as in the 2s bands of N, O and F, is left out, so its count can be short.", "Energies are from the valence-band top, and states are counted down to −12 eV, or −17 for Rb 4p and Te 5s. A shell may have gaps between its marks, so its centre is a mean and needn't be a level. Weight in a distant band can pull a mark far out, and the centre too.", "The shares of the highest filled and the lowest empty state are means over any states that are degenerate with them. Those within 0.3 eV can differ, since a flatter band nearby can outweigh that state.", "The rest of the states lies in shells that aren't named, such as most elements' outer s, or in no orbital, as between the atoms. Most metals' empty p shells aren't projected on, so their neighbours' counts and shares take in part of that weight.", "These states are calculated without spin–orbit coupling, which would split Rb 4p and Te 5p.", "The remaining notes are on the crystal's structure and ground state.", "The gap of a halide in r²SCAN is typically 25 to 35% too narrow, by our tests."], "structure": {"cell": {"a": 5.929, "b": 12.147, "c": 5.164}, "sites": [["Rb", "4d", 0, 0.3221, 0], ["Te", "2a", 0, 0, 0.1141], ["F", "4c", 0.2661, 0, 0.3292], ["F", "4d", 0, 0.1401, 0.3175], ["F", "8e", 0.1983, 0.0967, 0.9147]], "relaxed_in": "r²SCAN", "starting_structure": "a guess, made by putting other elements into another crystal's structure, and relaxing or resizing it with learned potentials"}, "values": {"filled_shells": {"Rb 4p": {"electrons_per_atom": 6.0, "centre_eV": -6.82, "lower_mark_eV": -6.9, "upper_mark_eV": -6.3}, "Te 5s": {"electrons_per_atom": 0.8, "centre_eV": -9.51, "lower_mark_eV": -9.6, "upper_mark_eV": -9.4}, "Te 5p": {"electrons_per_atom": 1.1, "centre_eV": -5.02, "lower_mark_eV": -5.2, "upper_mark_eV": -4.9}, "F 2p": {"electrons_per_atom": 5.6, "centre_eV": -1.83, "lower_mark_eV": -4.5, "upper_mark_eV": -0.4}}, "shares_within_0.3_eV_of_the_valence_band_top_percent": {"F 2p": 100}, "shares_within_0.3_eV_of_the_conduction_band_bottom_percent": {"F 2p": 49, "Te 5s": 36, "the rest": 15}, "shares_of_the_highest_filled_state_percent": {"F 2p": 100}, "shares_of_the_lowest_empty_state_percent": {"F 2p": 45, "Te 5s": 32, "the rest": 22}}, "ground_state": {"method": "r²SCAN", "program": "our DFT code", "energy_above_hull_meV_per_atom": 0, "magnetic_order": "none"}, "notes_on_the_results": {"notes": ["The highest energy at which Rb 4p holds most of the states is −6.61 eV, and the next band begins 1.45 eV above that."]}, "run_times": {"this_property": ["Our DFT code, r²SCAN single point with density of states (11 atoms, 6×6×6 k-mesh, 12×12×12 k-mesh for the density of states): 37 s on 16 vCPUs (Intel Xeon)."]}}